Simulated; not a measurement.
{"material": "P4/mmm TiAl(110) on R-3m RbTmO₂(0001)", "family": "metals on semiconductors and insulators", "design": {"substrate": "RbTmO2", "film": "TiAl", "fit": 1}, "method": "One abrupt interface between two stoichiometric slabs in vacuum, at 0 K, with the film strained to the substrate. Indices are on the axes of each space group's standard setting. Each crystal was relaxed beforehand in r²SCAN+rVV10 in VASP. The learned potential PET-MAD ranked its faces and endings, and with D3 chose the arrangement, and but for magnetic metals and some other magnets set the film's thinning and inner displacements and each slab's far face, which DFT holds as they are. r²SCAN+rVV10 in our DFT code (PAW, 480 eV, dipole correction) relaxed up to 6 Å on each side of the interface, and the same atoms of each slab alone, for up to three pairs of endings. The values are those of the pair with the highest work of separation less the cost of its two cuts, which is the potential's less what the bare slabs gain in DFT. Band edges are those of the unstrained bulk crystals in HSE06, plus any spin–orbit shift from r²SCAN in VASP, lined up by the atoms' potentials in each slab's middle, and followed to the interface along any field there.", "check_against_measurements": {"summary": "The barriers were compared with published measurements on 249 pairs, whatever face was measured and with a pair's two barriers related by its measured gap, and were 0.45 eV off for electrons and 0.53 for holes (root mean square), with the largest misses on wide gaps. Their differences between two substrates under one metal beat predicting none, though for electrons only narrowly without the gaps of over 5 eV, but those between two metals on one substrate didn't: they were 0.44 eV off against 0.38, though 70% of those measured at 0.2 eV or more had the right sign. The works were compared with those of 62 pairs, mostly from liquid drops on ceramics or glass and then raised by 28% (the median by which the solid metals' calculated surface energies exceed their liquids' measured surface tensions), and were 0.76 J/m² too high on average, most of all on nitrides, SiC and diamond, and their differences were worse than predicting none (1.04 against 0.54 J/m²). The dipole is unchecked. Where two metals' barriers were calculated to differ by 0.65 eV or more, the measured difference was typically a third of that, so a ranking of metals is the calculation's, and may not hold in real contacts. The 25 electron barriers that were calculated at 0.6 eV or less, with 1.5 eV or more for holes, were 0.5 eV too low on average. About a fifth of the library was added after this comparison: most of its magnets, ordered alloys and semimetals, every crystal of over 24 atoms, and those with Pr, Nd or a noble gas. Eleven electron barriers with those metals, seven of them Cr's, were then 0.77 eV off, or 0.43 without Cr on BN, which was 2.2 eV too low. Three more were stopped unfinished.", "properties": {"electron barrier": {"bar": "missed, with an error in a change of substrate of 0.63 eV, against a bar of 0.40 and 1.31 for predicting no change", "least_change_taken_as_resolved": "0.65 eV"}, "hole barrier": {"bar": "missed, with an error in a change of substrate of 0.80 eV, against a bar of 0.40 and 1.71 for predicting no change", "least_change_taken_as_resolved": "0.8 eV"}}, "failed": {"a barrier's change between two metals on one substrate": "an error of 0.44 eV, against a bar of 0.40 and 0.38 for predicting no change", "work of separation": "an error in a change of 1.04 J/m², against a bar of 0.45 and 0.54 for predicting no change"}}, "known_limit": "Against measurements of liquid metals on crystals with a gap, this method's works of separation did worse than predicting no change. They are those of ideal, clean faces, and can be many times the measured ones, above all on diamond, SiC and nitrides. Where our DFT code holds a lanthanide's 4f shell in the core, it uses pslibrary's PAW files with an added f projector. That projector was set by agreement with VASP, so a repeat in VASP isn't wholly independent.", "warnings": ["The 4f electrons of Tm are held in the core, as for a trivalent atom, by pslibrary's PAW files with an added f projector that was set by agreement with VASP.", "Nothing tests how far the two crystals would react in time, or whether this interface could be grown. Other faces, endings or oxygen contents can give very different values."], "caution": "Some of these results are doubtful; see the notes after them.", "substrate": {"formula": "RbTmO2", "space_group": "R-3m", "lattice_lengths_A": [3.403, 3.403, 19.381], "face": "(0001)", "cells_in_the_ending": 2, "outer_planes_before_relaxing": "Rb, O₂ at 2.1 Å", "on_the_relaxed_bare_face": "each element's outermost atom lies at a depth of 0.0 Å for Rb, 1.8 Å for O and 2.9 Å for Tm", "hse06_gap_eV": 5.12, "r2scan_rvv10_gap_without_spin_orbit_coupling_eV": 4.12, "spin_orbit_coupling_included": true, "bare_ionisation_energy_eV": 2.19, "bare_electron_affinity_eV": -2.93}, "film": {"formula": "TiAl", "space_group": "P4/mmm", "lattice_lengths_A": [2.806, 2.806, 4.061], "face": "(110)", "cells_in_the_ending": 1, "outer_planes_before_relaxing": "TiAl, TiAl at 2.0 Å", "on_the_relaxed_bare_face": "each element's outermost atom lies at a depth of 0.0 Å for Al and 0.0 Å for Ti", "note": "The lattice lengths are the unstrained crystal's, and the bare levels the strained film's.", "bare_work_function_eV": 4.11}, "fit": "6 cells of TiAl(110) on 10 of RbTmO₂(0001), with [1-12] along [5-1-40], in 100.3 Å² and 192 atoms; the film is strained by +4.2% and −0.4% in the plane and −1.8% along its normal", "values": {"electron_barrier_eV": 4.37, "hole_barrier_eV": 0.74, "work_of_separation_J_per_m2": 0.32, "shortest_distance_across_A": 3.97, "interface_dipole_eV": 2.67}, "standard_errors": {}, "definitions": {"electron_barrier_eV": "The substrate's conduction edge less the Fermi level.", "hole_barrier_eV": "The Fermi level less the substrate's valence edge.", "work_of_separation_J_per_m2": "The energy to part the interface into two relaxed slabs, with the film still strained.", "shortest_distance_across_A": "The shortest distance between an atom of the substrate and one of the film.", "interface_dipole_eV": "How far joining raises the film's levels against the substrate's, from where a common vacuum level puts them."}, "search": ["the learned potential PET-MAD, with D3's dispersion, relaxed 32 placings, and has a work of separation of 0.46 J/m² for this one", "RbTmO₂(0001) is made neutral by a partly filled outer plane, and ends, before relaxing and in 2 cells of its face, in Rb, O₂ at 2.1 Å", "TiAl ends, before relaxing and in one cell of its face, in TiAl, TiAl at 2.0 Å", "TiAl's (110) is (100) on the fcc-like axes that are often used for it", "the potential has no spin, and was given Y in place of Tm"], "other_endings": [], "bonding": "shortest distance across 3.97 Å (Al–Rb, the film's atom first); contacts within 1.17 times their covalent radii and 0.7 Å of both atoms' shortest: Al–Rb 1.0 per nm² at 3.97 Å, Ti–Rb 5.0 per nm² at 3.98–4.41 Å", "structure": {"cell_A": [[-1.702, -8.842, 0.0], [10.21, -5.895, 0.0], [0.0, 0.0, 46.08]], "symbols": "Rb O O Tm Tm O O Rb Rb O O Tm Tm O O Rb Rb O O Tm Tm O O Rb Rb O O Tm Tm O O Rb Rb O O Tm Tm O O Rb Rb O O Tm Tm O O Rb Rb O O Tm Tm O O Rb Rb O O Tm Tm O O Rb Rb O O Tm Tm O O Rb Rb O O Tm Tm O O Rb Rb O O Tm Tm O O Rb Rb O O Tm Tm O O Rb Rb O O Tm Tm O O Rb Rb O O Tm Tm O O Rb Rb O O Tm Tm O O Rb Ti Al Ti Al Ti Al Ti Al Ti Al Ti Al Ti Al Ti Al Ti Al Ti Al Ti Al Ti Al Ti Al Ti Al Ti Al Ti Al Ti Al Ti Al Ti Al Ti Al Ti Al Ti Al Ti Al Ti Al Ti Al Ti Al Ti Al Ti Al Ti Al Ti Al Ti Al Ti Al Ti Al Ti Al Ti Al Ti Al", "substrate_atoms": 120, "positions_from_the_learned_potential_A": [[4.98, -3.02, 6.78], [3.44, -3.9, 8.73], [3.34, -9.86, 8.63], [5.11, -10.8, 9.74], [3.39, -1.97, 9.88], [3.43, -11.77, 11.03], [1.66, -2.97, 10.98], [3.4, -9.82, 13.08], [3.4, -3.93, 13.08], [3.4, -1.96, 15.19], [5.1, -10.81, 15.19], [1.7, -2.95, 16.31], [3.4, -11.79, 16.31], [3.4, -9.82, 17.43], [3.4, -3.93, 17.43], [5.1, -10.81, 19.54], [1.7, -10.81, 19.54], [5.08, -2.95, 21.54], [5.14, -8.81, 21.59], [3.4, -3.93, 22.87], [3.41, -9.82, 22.71], [5.07, -10.83, 23.84], [1.77, -10.76, 23.94], [3.57, -11.68, 25.87], [1.58, -8.92, 6.78], [0.04, -9.8, 8.73], [1.64, -6.91, 8.63], [3.41, -7.85, 9.74], [-0.01, -7.86, 9.88], [1.72, -8.83, 11.03], [10.17, -5.91, 10.98], [1.7, -6.88, 13.08], [0.0, -9.82, 13.08], [-0.0, -7.86, 15.19], [3.4, -7.86, 15.19], [-1.7, -8.84, 16.31], [1.7, -8.84, 16.31], [1.7, -6.88, 17.43], [0.0, -9.82, 17.43], [3.4, -7.86, 19.54], [0.0, -7.86, 19.54], [1.68, -8.85, 21.54], [3.44, -5.87, 21.59], [1.69, -0.99, 22.87], [1.71, -6.87, 22.72], [3.36, -7.88, 23.85], [0.06, -7.82, 23.94], [1.83, -8.77, 25.88], [-0.13, -5.97, 6.78], [8.55, -12.74, 8.73], [-0.06, -3.96, 8.63], [1.71, -4.91, 9.74], [8.49, -10.81, 9.88], [0.02, -5.88, 11.03], [6.77, -11.81, 10.98], [0.0, -3.93, 13.08], [8.51, -12.77, 13.08], [8.51, -10.81, 15.19], [1.7, -4.91, 15.19], [6.81, -11.79, 16.31], [0.0, -5.89, 16.31], [0.0, -3.93, 17.43], [8.51, -12.77, 17.43], [1.7, -4.91, 19.54], [8.51, -10.81, 19.54], [-0.02, -5.9, 21.53], [1.74, -2.92, 21.59], [8.5, -12.78, 22.86], [0.01, -3.92, 22.71], [1.66, -4.93, 23.84], [8.57, -10.77, 23.93], [0.14, -5.81, 25.86], [8.38, -8.92, 6.78], [6.85, -9.8, 8.73], [8.44, -6.91, 8.63], [0.0, -1.96, 9.74], [6.79, -7.86, 9.88], [8.53, -8.83, 11.03], [5.07, -8.86, 10.98], [8.51, -6.88, 13.08], [6.81, -9.82, 13.08], [6.81, -7.86, 15.19], [-0.0, -1.96, 15.19], [5.1, -8.84, 16.31], [8.51, -8.84, 16.31], [8.51, -6.88, 17.43], [6.81, -9.82, 17.43], [0.0, -1.96, 19.54], [6.81, -7.86, 19.54], [8.49, -8.85, 21.53], [-1.67, -8.82, 21.59], [6.8, -9.83, 22.86], [8.52, -6.87, 22.72], [-0.04, -1.99, 23.85], [6.87, -7.82, 23.94], [8.63, -8.79, 25.87], [6.68, -5.97, 6.78], [5.14, -6.85, 8.73], [6.74, -3.96, 8.63], [6.81, -13.75, 9.74], [5.09, -4.92, 9.88], [6.83, -5.88, 11.03], [3.37, -5.91, 10.98], [5.1, -12.77, 13.08], [5.1, -6.88, 13.08], [5.1, -4.91, 15.19], [8.51, -4.91, 15.19], [3.4, -5.89, 16.31], [6.81, -5.89, 16.31], [5.1, -12.77, 17.43], [5.1, -6.88, 17.43], [8.51, -4.91, 19.54], [5.1, -4.91, 19.54], [6.79, -5.9, 21.54], [6.84, -11.77, 21.58], [5.1, -6.88, 22.87], [5.12, -12.77, 22.72], [8.47, -4.93, 23.85], [5.17, -4.87, 23.94], [6.95, -5.81, 25.88], [3.62, -6.71, 39.29], [6.18, -8.18, 39.3], [1.64, -7.2, 37.36], [4.2, -8.67, 37.4], [3.63, -6.71, 35.43], [2.21, -9.16, 35.43], [1.64, -7.2, 33.51], [4.19, -8.67, 33.52], [3.62, -6.71, 31.6], [2.21, -9.17, 31.56], [1.64, -7.2, 29.69], [4.17, -8.69, 29.63], [4.76, -10.64, 39.29], [7.31, -12.11, 39.3], [2.78, -11.13, 37.36], [5.33, -12.6, 37.4], [4.76, -10.64, 35.43], [5.05, -4.25, 35.43], [2.78, -11.13, 33.51], [5.33, -12.61, 33.51], [4.76, -10.64, 31.6], [5.04, -4.26, 31.55], [2.77, -11.13, 29.69], [5.32, -12.61, 29.64], [7.59, -5.73, 39.29], [-0.06, -1.31, 39.3], [5.61, -6.22, 37.36], [8.17, -7.69, 37.4], [7.6, -5.73, 35.43], [6.18, -8.18, 35.43], [5.61, -6.22, 33.51], [8.16, -7.69, 33.51], [7.6, -5.73, 31.6], [6.18, -8.19, 31.55], [5.6, -6.23, 29.68], [8.16, -7.69, 29.65], [8.73, -9.66, 39.29], [1.07, -5.24, 39.3], [6.75, -10.15, 37.36], [-0.91, -5.73, 37.4], [8.73, -9.66, 35.43], [7.31, -12.11, 35.43], [6.75, -10.15, 33.51], [-0.91, -5.73, 33.51], [8.73, -9.65, 31.6], [7.31, -12.11, 31.55], [6.74, -10.15, 29.67], [-0.92, -5.72, 29.65], [-0.35, -7.69, 39.29], [2.21, -9.17, 39.3], [7.88, -14.08, 37.36], [0.22, -9.66, 37.4], [-0.34, -7.69, 35.43], [-0.06, -1.31, 35.43], [7.88, -14.08, 33.51], [0.22, -9.66, 33.51], [-0.35, -7.69, 31.6], [-0.06, -1.3, 31.55], [7.88, -14.07, 29.67], [0.23, -9.65, 29.64], [2.49, -2.78, 39.29], [5.04, -4.25, 39.3], [0.51, -3.27, 37.36], [3.06, -4.74, 37.4], [2.49, -2.78, 35.43], [1.07, -5.24, 35.43], [0.51, -3.27, 33.51], [3.06, -4.75, 33.52], [2.49, -2.78, 31.6], [1.07, -5.23, 31.56], [0.51, -3.26, 29.68], [3.05, -4.75, 29.62]], "relaxed_positions_A": [[4.98, -3.02, 6.78], [3.44, -3.9, 8.73], [3.34, -9.86, 8.63], [5.11, -10.8, 9.74], [3.39, -1.97, 9.88], [3.43, -11.77, 11.03], [1.66, -2.97, 10.98], [3.4, -9.82, 13.08], [3.4, -3.93, 13.08], [3.4, -1.96, 15.19], [5.1, -10.81, 15.19], [1.7, -2.95, 16.31], [3.4, -11.79, 16.31], [3.4, -9.82, 17.43], [3.4, -3.93, 17.43], [5.1, -10.81, 19.54], [1.7, -10.81, 19.54], [5.09, -2.96, 21.61], [5.14, -8.82, 21.66], [3.4, -3.93, 22.85], [3.42, -9.82, 22.71], [5.06, -10.83, 23.8], [1.76, -10.77, 23.9], [3.54, -11.71, 25.8], [1.58, -8.92, 6.78], [0.04, -9.8, 8.73], [1.64, -6.91, 8.63], [3.41, -7.85, 9.74], [-0.01, -7.86, 9.88], [1.72, -8.83, 11.03], [10.17, -5.91, 10.98], [1.7, -6.88, 13.08], [0.0, -9.82, 13.08], [0.0, -7.86, 15.19], [3.4, -7.86, 15.19], [-1.7, -8.84, 16.31], [1.7, -8.84, 16.31], [1.7, -6.88, 17.43], [0.0, -9.82, 17.43], [3.4, -7.86, 19.54], [0.0, -7.86, 19.54], [1.68, -8.85, 21.6], [3.44, -5.87, 21.66], [1.69, -0.99, 22.84], [1.71, -6.87, 22.71], [3.36, -7.88, 23.8], [0.06, -7.82, 23.89], [1.81, -8.79, 25.79], [-0.13, -5.97, 6.78], [8.55, -12.74, 8.73], [-0.06, -3.96, 8.63], [1.71, -4.91, 9.74], [8.49, -10.81, 9.88], [0.02, -5.88, 11.03], [6.77, -11.81, 10.98], [0.0, -3.93, 13.08], [8.51, -12.77, 13.08], [8.51, -10.81, 15.19], [1.7, -4.91, 15.19], [6.81, -11.79, 16.31], [0.0, -5.89, 16.31], [0.0, -3.93, 17.43], [8.51, -12.77, 17.43], [1.7, -4.91, 19.54], [8.51, -10.81, 19.54], [-0.02, -5.91, 21.6], [1.74, -2.93, 21.66], [8.5, -12.78, 22.84], [0.01, -3.92, 22.71], [1.66, -4.94, 23.79], [8.57, -10.77, 23.89], [0.12, -5.83, 25.78], [8.38, -8.92, 6.78], [6.85, -9.8, 8.73], [8.44, -6.91, 8.63], [0.0, -1.96, 9.74], [6.79, -7.86, 9.88], [8.53, -8.83, 11.03], [5.07, -8.86, 10.98], [8.51, -6.88, 13.08], [6.81, -9.82, 13.08], [6.81, -7.86, 15.19], [0.0, -1.96, 15.19], [5.1, -8.84, 16.31], [8.51, -8.84, 16.31], [8.51, -6.88, 17.43], [6.81, -9.82, 17.43], [0.0, -1.96, 19.54], [6.81, -7.86, 19.54], [8.49, -8.85, 21.6], [-1.67, -8.82, 21.65], [6.8, -9.83, 22.84], [8.52, -6.87, 22.71], [-0.04, -1.99, 23.8], [6.87, -7.83, 23.9], [8.62, -8.79, 25.79], [6.68, -5.97, 6.78], [5.14, -6.85, 8.73], [6.74, -3.96, 8.63], [6.81, -13.75, 9.74], [5.09, -4.92, 9.88], [6.83, -5.88, 11.03], [3.37, -5.91, 10.98], [5.1, -12.77, 13.08], [5.1, -6.88, 13.08], [5.1, -4.91, 15.19], [8.51, -4.91, 15.19], [3.4, -5.89, 16.31], [6.81, -5.89, 16.31], [5.1, -12.77, 17.43], [5.1, -6.88, 17.43], [8.51, -4.91, 19.54], [5.1, -4.91, 19.54], [6.79, -5.91, 21.61], [6.84, -11.77, 21.65], [5.1, -6.88, 22.85], [5.12, -12.77, 22.71], [8.47, -4.94, 23.8], [5.17, -4.87, 23.9], [6.93, -5.83, 25.8], [3.61, -6.71, 39.28], [6.17, -8.19, 39.3], [1.63, -7.2, 37.35], [4.18, -8.68, 37.4], [3.62, -6.71, 35.43], [2.2, -9.17, 35.43], [1.63, -7.2, 33.51], [4.18, -8.68, 33.49], [3.61, -6.71, 31.58], [2.2, -9.17, 31.52], [1.63, -7.2, 29.66], [4.17, -8.68, 29.6], [4.75, -10.64, 39.28], [7.3, -12.12, 39.3], [2.77, -11.13, 37.35], [5.32, -12.61, 37.4], [4.75, -10.64, 35.43], [5.03, -4.26, 35.43], [2.77, -11.13, 33.51], [5.32, -12.61, 33.49], [4.75, -10.64, 31.57], [5.03, -4.26, 31.51], [2.76, -11.13, 29.66], [5.31, -12.61, 29.6], [7.58, -5.73, 39.28], [-0.07, -1.31, 39.3], [5.6, -6.22, 37.35], [8.15, -7.69, 37.4], [7.59, -5.73, 35.43], [6.17, -8.19, 35.43], [5.6, -6.22, 33.51], [8.15, -7.69, 33.49], [7.59, -5.73, 31.57], [6.17, -8.19, 31.5], [5.59, -6.22, 29.65], [8.15, -7.69, 29.61], [8.72, -9.66, 39.28], [1.06, -5.24, 39.3], [6.74, -10.15, 37.35], [-0.92, -5.73, 37.4], [8.72, -9.66, 35.43], [7.3, -12.12, 35.43], [6.73, -10.15, 33.51], [-0.92, -5.73, 33.49], [8.72, -9.66, 31.57], [7.3, -12.11, 31.5], [6.73, -10.15, 29.63], [-0.92, -5.72, 29.61], [-0.36, -7.69, 39.28], [2.2, -9.17, 39.3], [7.87, -14.08, 37.35], [0.21, -9.66, 37.4], [-0.36, -7.69, 35.43], [-0.07, -1.31, 35.43], [7.87, -14.08, 33.51], [0.21, -9.66, 33.49], [-0.36, -7.69, 31.58], [-0.07, -1.31, 31.5], [7.87, -14.08, 29.63], [0.22, -9.66, 29.61], [2.48, -2.78, 39.28], [5.03, -4.26, 39.3], [0.5, -3.27, 37.35], [3.05, -4.75, 37.4], [2.48, -2.78, 35.43], [1.06, -5.24, 35.43], [0.49, -3.27, 33.51], [3.05, -4.75, 33.49], [2.48, -2.78, 31.58], [1.06, -5.24, 31.51], [0.5, -3.27, 29.64], [3.05, -4.75, 29.6]], "largest_force_eV_per_A": 0.03}, "notes_on_the_results": {"warnings": ["Alone, the slab of RbTmO₂ has states deep in its gap, as a face that isn't fully reconstructed does. Its bare levels, the dipole and the work may therefore be far from a real surface's, and so may the line-up where the crystals hardly bond."]}, "run_times": ["structure search with the learned potential PET-MAD and D3 (192 atoms): 255 s on 16 vCPUs (AMD EPYC).", "r²SCAN+rVV10 potentials and edges of a bulk crystal in our DFT code (4 atoms): 5 s on 16 vCPUs (AMD EPYC).", "HSE06 band edges of a bulk crystal in our DFT code (4 atoms): 40 s on 16 vCPUs (AMD EPYC).", "r²SCAN+rVV10 relaxation of a slab in our DFT code, 3 runs (72 to 192 atoms): 36 to 732 s each on 16 vCPUs (AMD EPYC, Intel Xeon).", "r²SCAN+rVV10 single point of a slab in our DFT code (192 atoms): 435 s on 60 vCPUs (Intel Xeon).", "r²SCAN+rVV10 single point of a slab in our DFT code, 2 runs (72 to 120 atoms): 74 to 181 s each on 16 vCPUs (Intel Xeon)."]}